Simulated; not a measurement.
{"series": "Paramagnetic pairs with an interstitial H in rutile GeO₂, at the charge +1", "what_changes": "its partner (a small v is a vacancy)", "about": "These values are gathered from the members' own records, and the series may have further members that aren't given here. A pair of members is compared in the methods that have both. The methods disagree on it if two put it in opposite orders, each by more than any stated margin, and it's otherwise too close to tell if one is within that margin. Signs are counted likewise. A percentage is null where the mean size is within the margin. Agreement between methods doesn't show that they're right.", "quantities": [{"quantity": "the principal hyperfine coupling of ⁷³Ge, for the shell and along the axis where it's largest in HSE06, in MHz", "methods_and_checks": ["These are calculated by DFT in VASP, in HSE06, a dielectric-dependent PBE0, r²SCAN and PBEsol, all at HSE06's static structure, with no spin–orbit coupling. Even in the hybrids, a small isotropic part can be off by tens of per cent or more for that reason, as each record's tests on radicals show. Each cell has one k-point. For the same spin density a coupling goes as 1/S. Against measured couplings, HSE06's median error in size was 7% for nuclei other than transition-metal guests' own, which passed our check, and 39% for those, which missed it: d³ and d⁵ ions were too small, and the d⁷ and d⁸ ions of Co, Ni and Cu too large."], "members": [{"member": "As_Ge, S = 1/2", "note": "never the lowest charge", "HSE06": -16.1, "DD-PBE0": -16.0, "r²SCAN": -20.4, "PBEsol": -23.6}, {"member": "N_O, S = 1/2", "HSE06": 22.5, "DD-PBE0": 22.3, "r²SCAN": 21.7, "PBEsol": 20.1}], "agreement": {"margin": 1.0, "all methods": {"on_each_member's_sign": {"agree": 2, "disagree": 0}, "on_each_pair's_order": {"agree": 1, "disagree": 0}}, "DD-PBE0 against HSE06": {"on_each_member's_sign": {"agree": 2, "disagree": 0}, "on_each_pair's_order": {"agree": 1, "disagree": 0}, "mean_difference": -0.05, "mean_absolute_difference_as_percent_of_the_mean_size": 0.8, "mean_absolute_difference_in_changes_between_members_as_percent_of_their_mean_size": 0.8}, "r²SCAN against HSE06": {"on_each_member's_sign": {"agree": 2, "disagree": 0}, "on_each_pair's_order": {"agree": 1, "disagree": 0}, "mean_difference": -2.55, "mean_absolute_difference_as_percent_of_the_mean_size": 13.2, "mean_absolute_difference_in_changes_between_members_as_percent_of_their_mean_size": 9.1}, "PBEsol against HSE06": {"on_each_member's_sign": {"agree": 2, "disagree": 0}, "on_each_pair's_order": {"agree": 1, "disagree": 0}, "mean_difference": -4.95, "mean_absolute_difference_as_percent_of_the_mean_size": 25.6, "mean_absolute_difference_in_changes_between_members_as_percent_of_their_mean_size": 13.2}}}, {"quantity": "the principal hyperfine coupling of ¹⁷O, for the shell and along the axis where it's largest in HSE06, in MHz", "methods_and_checks": ["These are calculated by DFT in VASP, in HSE06, a dielectric-dependent PBE0, r²SCAN and PBEsol, all at HSE06's static structure, with no spin–orbit coupling. Even in the hybrids, a small isotropic part can be off by tens of per cent or more for that reason, as each record's tests on radicals show. Each cell has one k-point. For the same spin density a coupling goes as 1/S. Against measured couplings, HSE06's median error in size was 7% for nuclei other than transition-metal guests' own, which passed our check, and 39% for those, which missed it: d³ and d⁵ ions were too small, and the d⁷ and d⁸ ions of Co, Ni and Cu too large."], "members": [{"member": "As_Ge, S = 1/2", "note": "never the lowest charge", "HSE06": -153.0, "DD-PBE0": -154.0, "r²SCAN": -153.0, "PBEsol": -133.0}, {"member": "N_O, S = 1/2", "HSE06": -15.1, "DD-PBE0": -15.1, "r²SCAN": -17.0, "PBEsol": -16.3}], "agreement": {"margin": 1.0, "all methods": {"on_each_member's_sign": {"agree": 2, "disagree": 0}, "on_each_pair's_order": {"agree": 1, "disagree": 0}}, "DD-PBE0 against HSE06": {"on_each_member's_sign": {"agree": 2, "disagree": 0}, "on_each_pair's_order": {"agree": 1, "disagree": 0}, "mean_difference": -0.5, "mean_absolute_difference_as_percent_of_the_mean_size": 0.6, "mean_absolute_difference_in_changes_between_members_as_percent_of_their_mean_size": 0.7}, "r²SCAN against HSE06": {"on_each_member's_sign": {"agree": 2, "disagree": 0}, "on_each_pair's_order": {"agree": 1, "disagree": 0}, "mean_difference": -0.95, "mean_absolute_difference_as_percent_of_the_mean_size": 1.1, "mean_absolute_difference_in_changes_between_members_as_percent_of_their_mean_size": 1.4}, "PBEsol against HSE06": {"on_each_member's_sign": {"agree": 2, "disagree": 0}, "on_each_pair's_order": {"agree": 1, "disagree": 0}, "mean_difference": 9.4, "mean_absolute_difference_as_percent_of_the_mean_size": 12.6, "mean_absolute_difference_in_changes_between_members_as_percent_of_their_mean_size": 15.4}}}]}